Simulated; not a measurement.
{"material": "P6₃mc AlN(10-10) on P-1 Te₃SeO₈(001)", "family": "junctions of semiconductors and insulators", "design": {"substrate": "Te3SeO8", "film": "AlN", "fit": 1}, "method": "One abrupt interface between two stoichiometric slabs in vacuum, at 0 K, with the film strained to the substrate. Indices are on the axes of each space group's standard setting. Each crystal was relaxed beforehand in r²SCAN+rVV10 in VASP. The learned potential PET-MAD ranked its faces and endings, and with D3 chose the arrangement, and but for magnetic metals and some other magnets set the film's thinning and inner displacements and each slab's far face, which DFT holds as they are. r²SCAN+rVV10 in our DFT code (PAW, 480 eV, dipole correction) relaxed up to 6 Å on each side of the interface, and the same atoms of each slab alone, for up to three pairs of endings. The values are those of the pair with the highest work of separation less the cost of its two cuts, which is the potential's less what the bare slabs gain in DFT. Band edges are those of the unstrained bulk crystals in HSE06, plus any spin–orbit shift from r²SCAN in VASP, lined up by the atoms' potentials in each slab's middle, and followed to the interface along any field there.", "check_against_measurements": {"summary": "The valence offsets were compared with published measurements on 103 pairs, whatever face was measured, and the conduction offsets on 40, many of them derived from measured gaps. They were 0.91 and 0.93 eV off (root mean square). Half of the valence offsets were within 0.38 eV, but 19 missed by over 1 eV, and the worst by 3.9 eV. Sorted afterwards, those with a face that is said to be made neutral by a partly filled plane, or with a warning of a field, did no better than predicting no change, and those with a gap of over 6 eV were about 1.2 eV off. The work and the dipole are unchecked. About a fifth of the library was added after this comparison: most of its magnets, ordered alloys and semimetals, every crystal of over 24 atoms, and those with Pr, Nd or a noble gas.", "properties": {"valence offset": {"bar": "missed, with a mean error in a change of 0.92 eV, against a bar of 0.35 and 1.76 for predicting no change", "least_change_taken_as_resolved": "0.95 eV"}, "conduction offset": {"bar": "missed, with a mean error in a change of 0.70 eV, against a bar of 0.35 and 1.42 for predicting no change", "least_change_taken_as_resolved": "0.95 eV"}}}, "warnings": ["Nothing tests how far the two crystals would react in time, or whether this interface could be grown. Other faces, endings or oxygen contents can give very different values."], "caution": "Some of these results are doubtful; see the notes after them.", "substrate": {"formula": "Te3SeO8", "space_group": "P-1", "lattice_lengths_A": [4.82, 6.884, 11.48], "face": "(001)", "cells_in_the_ending": 1, "outer_planes_before_relaxing": "SeO, O at 0.8 Å, TeO₂ at 1.5 Å, TeO₂ at 2.8 Å", "on_the_relaxed_bare_face": "each element's outermost atom lies at a depth of 0.0 Å for O, 0.2 Å for Se and 1.3 Å for Te", "hse06_gap_eV": 3.92, "r2scan_rvv10_gap_without_spin_orbit_coupling_eV": 3.23, "spin_orbit_coupling_included": true, "bare_ionisation_energy_eV": 6.85, "bare_electron_affinity_eV": 2.94}, "film": {"formula": "AlN", "space_group": "P6_3mc", "lattice_lengths_A": [3.102, 3.102, 4.972], "face": "(10-10)", "cells_in_the_ending": 1, "outer_planes_before_relaxing": "AlN, AlN at 0.9 Å, AlN at 2.7 Å", "on_the_relaxed_bare_face": "each element's outermost atom lies at a depth of 0.0 Å for N and 0.2 Å for Al", "note": "The lattice lengths are the unstrained crystal's, and the bare levels the strained film's.", "hse06_gap_eV": 5.64, "r2scan_rvv10_gap_without_spin_orbit_coupling_eV": 4.88, "spin_orbit_coupling_included": false, "bare_ionisation_energy_eV": 6.82, "bare_electron_affinity_eV": 1.18}, "fit": "4 cells of AlN(10-10) on 2 of Te₃SeO₈(001), with [0001] along [100], in 62.3 Å² and 208 atoms; the film is strained by +4.2% and −3.1% in the plane and −0.4% along its normal", "values": {"valence_offset_eV": 1.08, "conduction_offset_eV": 2.81, "work_of_separation_J_per_m2": 1.27, "shortest_distance_across_A": 1.81, "interface_dipole_eV": 1.05, "alignment": "staggered (type II), with the lower conduction edge in Te₃SeO₈ and the higher valence edge in AlN"}, "standard_errors": {}, "definitions": {"valence_offset_eV": "The film's valence edge less the substrate's.", "conduction_offset_eV": "The film's conduction edge less the substrate's.", "work_of_separation_J_per_m2": "The energy to part the interface into two relaxed slabs, with the film still strained.", "shortest_distance_across_A": "The shortest distance between an atom of the substrate and one of the film.", "interface_dipole_eV": "How far joining raises the film's levels against the substrate's, from where a common vacuum level puts them."}, "search": ["the learned potential PET-MAD, with D3's dispersion, relaxed 32 placings, and has a work of separation of 1.37 J/m² for this one", "Te₃SeO₈ ends, before relaxing and in one cell of its face, in SeO, O at 0.8 Å, TeO₂ at 1.5 Å, TeO₂ at 2.8 Å", "AlN ends, before relaxing and in one cell of its face, in AlN, AlN at 0.9 Å, AlN at 2.7 Å"], "other_endings": [], "bonding": "shortest distance across 1.81 Å (Al–O, the film's atom first); contacts within 1.17 times their covalent radii and 0.7 Å of both atoms' shortest: Al–O 4.8 per nm² at 1.81–1.93 Å, N–Se 1.6 per nm² at 1.82 Å", "structure": {"cell_A": [[4.82, 0.0, 0.0], [-0.071, 12.923, 0.0], [0.0, 0.0, 53.76]], "symbols": "O Se O Te O O Te O O Te O O O O Te O O Te O O Te O Se O O Se O Te O O Te O O Te O O O O Te O O Te O O Te O Se O O Se O Te O O Te O O Te O O O O Te O O Te O O Te O Se O O Se O Te O O Te O O Te O O O O Te O O Te O O Te O Se O Al N Al N Al N Al N Al N Al N Al N Al N Al N Al N Al N Al N Al N Al N Al N Al N Al N Al N Al N Al N Al N Al N Al N Al N Al N Al N Al N Al N Al N Al N Al N Al N Al N Al N Al N Al N Al N Al N Al N Al N Al N Al N Al N Al N Al N Al N Al N Al N Al N Al N Al N Al N Al N Al N Al N Al N", "substrate_atoms": 96, "positions_from_the_learned_potential_A": [[1.8, 0.98, 6.92], [3.03, 2.13, 7.19], [2.15, 3.5, 7.75], [3.14, 6.08, 8.28], [4.73, 5.04, 8.32], [3.8, 1.57, 8.59], [0.9, 3.76, 9.57], [1.28, 0.81, 9.71], [2.18, 5.16, 9.83], [2.82, 1.0, 10.92], [2.34, 2.85, 10.97], [0.04, 4.71, 11.14], [1.69, 0.48, 12.39], [4.24, 2.31, 12.51], [3.73, 4.14, 12.59], [4.36, 0.02, 13.68], [0.45, 4.36, 13.78], [0.82, 1.39, 13.94], [2.76, 3.56, 14.9], [1.82, 0.09, 15.15], [0.97, 5.53, 15.2], [4.39, 1.63, 15.79], [3.5, 3.0, 16.34], [4.75, 4.16, 16.58], [1.99, 5.75, 18.09], [0.87, 0.44, 18.33], [4.79, 1.82, 18.88], [0.95, 4.38, 19.47], [2.55, 3.36, 19.52], [3.98, 6.35, 19.77], [3.54, 2.06, 20.72], [1.47, 5.55, 20.89], [0.01, 3.43, 20.99], [3.01, 5.77, 22.08], [0.12, 1.14, 22.16], [2.67, 2.97, 22.28], [1.86, 5.27, 23.61], [2.04, 0.54, 23.72], [1.56, 2.39, 23.71], [4.46, 4.75, 24.98], [3.01, 2.61, 25.01], [0.88, 6.18, 25.06], [1.68, 2.77, 27.41], [1.94, 4.97, 26.33], [3.41, 3.85, 26.49], [4.08, 5.7, 28.11], [2.06, 1.42, 28.35], [3.8, 1.67, 28.44], [4.17, 7.45, 6.92], [0.59, 8.59, 7.19], [4.52, 9.96, 7.75], [0.69, 12.54, 8.28], [2.29, 11.5, 8.32], [1.36, 8.03, 8.59], [3.28, 10.22, 9.57], [3.66, 7.27, 9.71], [4.56, 11.63, 9.83], [0.38, 7.46, 10.92], [4.71, 9.31, 10.97], [2.42, 11.17, 11.14], [4.07, 6.94, 12.39], [1.79, 8.77, 12.51], [1.29, 10.6, 12.59], [1.91, 6.48, 13.68], [2.82, 10.82, 13.78], [3.19, 7.85, 13.94], [0.31, 10.02, 14.9], [4.19, 6.55, 15.15], [3.34, 11.99, 15.2], [1.95, 8.09, 15.79], [1.05, 9.47, 16.34], [2.3, 10.62, 16.58], [4.37, 12.21, 18.09], [3.24, 6.9, 18.33], [2.34, 8.28, 18.88], [3.32, 10.84, 19.47], [0.1, 9.82, 19.52], [1.53, 12.81, 19.77], [1.1, 8.52, 20.72], [3.84, 12.02, 20.89], [2.38, 9.89, 20.99], [0.56, 12.23, 22.08], [2.5, 7.6, 22.16], [0.22, 9.43, 22.28], [4.33, 11.66, 23.57], [4.57, 6.99, 23.49], [4.02, 8.84, 23.77], [2.24, 10.97, 24.63], [0.69, 9.01, 24.97], [3.35, 12.51, 25.18], [3.52, 7.27, 26.02], [4.33, 11.11, 26.34], [1.29, 10.47, 26.3], [1.93, 12.37, 26.58], [3.13, 7.16, 27.66], [4.16, 8.38, 28.25], [2.19, 10.1, 46.66], [3.96, 10.1, 46.84], [4.46, 11.72, 46.11], [1.53, 11.72, 46.05], [2.09, 11.72, 44.19], [3.96, 11.72, 44.22], [4.54, 0.41, 43.37], [1.61, 0.41, 43.38], [2.09, 10.1, 41.57], [3.97, 10.1, 41.55], [4.49, 11.72, 40.69], [1.55, 11.72, 40.7], [2.08, 11.72, 38.89], [3.96, 11.71, 38.88], [4.55, 0.41, 38.02], [1.62, 0.41, 38.03], [2.09, 10.1, 36.22], [3.97, 10.1, 36.2], [4.49, 11.72, 35.34], [1.55, 11.72, 35.36], [2.07, 11.69, 33.56], [3.96, 11.71, 33.54], [4.55, 0.42, 32.76], [1.61, 0.42, 32.75], [2.07, 10.08, 30.82], [3.96, 10.1, 30.85], [4.58, 11.71, 30.29], [1.53, 11.74, 30.09], [2.21, 6.87, 46.66], [3.97, 6.87, 46.84], [4.48, 8.49, 46.11], [1.55, 8.48, 46.05], [2.1, 8.49, 44.19], [3.98, 8.48, 44.22], [4.48, 10.1, 43.37], [1.56, 10.1, 43.38], [2.1, 6.87, 41.57], [3.99, 6.87, 41.55], [4.5, 8.49, 40.69], [1.57, 8.48, 40.7], [2.09, 8.49, 38.89], [3.98, 8.48, 38.88], [4.5, 10.1, 38.02], [1.56, 10.1, 38.03], [2.1, 6.87, 36.22], [3.99, 6.87, 36.2], [4.5, 8.49, 35.34], [1.57, 8.48, 35.36], [2.09, 8.47, 33.53], [3.98, 8.48, 33.53], [4.51, 10.07, 32.68], [1.57, 10.11, 32.7], [2.08, 6.88, 30.84], [3.97, 6.87, 30.85], [4.57, 8.48, 30.03], [1.56, 8.49, 30.14], [2.23, 3.64, 46.66], [3.99, 3.64, 46.84], [4.5, 5.26, 46.11], [1.57, 5.25, 46.05], [2.12, 5.26, 44.19], [4.0, 5.25, 44.22], [4.5, 6.87, 43.37], [1.57, 6.87, 43.38], [2.12, 3.64, 41.57], [4.01, 3.64, 41.55], [4.52, 5.25, 40.69], [1.59, 5.25, 40.7], [2.11, 5.25, 38.89], [4.0, 5.25, 38.88], [4.51, 6.87, 38.02], [1.58, 6.87, 38.03], [2.12, 3.64, 36.22], [4.01, 3.64, 36.2], [4.52, 5.25, 35.34], [1.59, 5.25, 35.36], [2.1, 5.26, 33.53], [4.0, 5.24, 33.52], [4.52, 6.86, 32.64], [1.58, 6.86, 32.71], [2.11, 3.75, 30.81], [3.99, 3.64, 30.77], [4.56, 5.34, 29.92], [1.55, 5.28, 30.06], [2.25, 0.41, 46.66], [4.01, 0.41, 46.84], [4.51, 2.02, 46.11], [1.58, 2.02, 46.05], [2.14, 2.02, 44.19], [4.02, 2.02, 44.22], [4.52, 3.64, 43.37], [1.59, 3.64, 43.38], [2.14, 0.41, 41.57], [4.03, 0.41, 41.55], [4.54, 2.02, 40.69], [1.61, 2.02, 40.7], [2.13, 2.02, 38.89], [4.02, 2.02, 38.88], [4.53, 3.64, 38.02], [1.6, 3.64, 38.03], [2.14, 0.41, 36.22], [4.03, 0.41, 36.2], [4.54, 2.02, 35.34], [1.61, 2.02, 35.36], [2.13, 2.05, 33.55], [4.01, 2.05, 33.53], [4.53, 3.67, 32.63], [1.6, 3.62, 32.65], [2.13, 0.31, 30.98], [4.0, 0.41, 30.94], [4.47, 2.0, 30.09], [1.57, 1.97, 30.03]], "relaxed_positions_A": [[1.8, 0.98, 6.92], [3.03, 2.13, 7.19], [2.15, 3.5, 7.75], [3.14, 6.08, 8.28], [4.73, 5.04, 8.32], [3.8, 1.57, 8.59], [0.9, 3.76, 9.57], [1.28, 0.81, 9.71], [2.18, 5.16, 9.83], [2.82, 1.0, 10.92], [2.34, 2.85, 10.97], [0.04, 4.71, 11.14], [1.69, 0.48, 12.39], [4.24, 2.31, 12.51], [3.73, 4.14, 12.59], [4.36, 0.02, 13.68], [0.45, 4.36, 13.78], [0.82, 1.39, 13.94], [2.76, 3.56, 14.9], [1.82, 0.09, 15.15], [0.97, 5.53, 15.2], [4.39, 1.63, 15.79], [3.5, 3.0, 16.34], [4.75, 4.16, 16.58], [1.99, 5.75, 18.09], [0.87, 0.44, 18.33], [4.79, 1.82, 18.88], [0.95, 4.38, 19.47], [2.55, 3.36, 19.52], [3.98, 6.35, 19.77], [3.54, 2.06, 20.72], [1.47, 5.55, 20.89], [0.01, 3.43, 20.99], [3.01, 5.77, 22.08], [0.12, 1.14, 22.16], [2.67, 2.97, 22.28], [1.87, 5.27, 23.59], [2.06, 0.54, 23.7], [1.58, 2.38, 23.72], [4.46, 4.74, 24.97], [3.03, 2.61, 24.99], [0.88, 6.17, 25.05], [1.71, 2.79, 27.38], [1.97, 4.98, 26.28], [3.41, 3.84, 26.49], [4.08, 5.7, 28.07], [2.06, 1.43, 28.34], [3.8, 1.65, 28.42], [4.17, 7.45, 6.92], [0.59, 8.59, 7.19], [4.52, 9.96, 7.75], [0.69, 12.54, 8.28], [2.29, 11.5, 8.32], [1.36, 8.03, 8.59], [3.28, 10.22, 9.57], [3.66, 7.27, 9.71], [4.56, 11.63, 9.83], [0.38, 7.46, 10.92], [4.71, 9.31, 10.97], [2.42, 11.17, 11.14], [4.07, 6.94, 12.39], [1.79, 8.77, 12.51], [1.29, 10.6, 12.59], [1.91, 6.48, 13.68], [2.82, 10.82, 13.78], [3.19, 7.85, 13.94], [0.31, 10.02, 14.9], [4.19, 6.55, 15.15], [3.34, 11.99, 15.2], [1.95, 8.09, 15.79], [1.05, 9.47, 16.34], [2.3, 10.62, 16.58], [4.37, 12.21, 18.09], [3.24, 6.9, 18.33], [2.34, 8.28, 18.88], [3.32, 10.84, 19.47], [0.1, 9.82, 19.52], [1.53, 12.81, 19.77], [1.1, 8.52, 20.72], [3.84, 12.02, 20.89], [2.38, 9.89, 20.99], [0.56, 12.23, 22.08], [2.5, 7.6, 22.16], [0.22, 9.43, 22.28], [4.36, 11.67, 23.57], [4.59, 6.99, 23.47], [4.03, 8.83, 23.77], [2.26, 10.97, 24.62], [0.7, 9.04, 24.94], [3.35, 12.51, 25.17], [3.55, 7.27, 25.99], [4.33, 11.12, 26.31], [1.29, 10.48, 26.28], [1.92, 12.38, 26.53], [3.13, 7.16, 27.64], [4.17, 8.38, 28.22], [2.19, 10.09, 46.64], [3.95, 10.09, 46.82], [4.46, 11.7, 46.09], [1.53, 11.7, 46.03], [2.08, 11.7, 44.18], [3.96, 11.7, 44.2], [4.53, 0.4, 43.35], [1.61, 0.39, 43.36], [2.08, 10.09, 41.55], [3.97, 10.09, 41.53], [4.48, 11.7, 40.67], [1.55, 11.7, 40.69], [2.08, 11.7, 38.87], [3.96, 11.7, 38.86], [4.55, 0.39, 38.0], [1.61, 0.39, 38.01], [2.08, 10.09, 36.2], [3.97, 10.09, 36.19], [4.48, 11.7, 35.32], [1.55, 11.7, 35.34], [2.07, 11.67, 33.54], [3.96, 11.69, 33.51], [4.55, 0.41, 32.74], [1.61, 0.4, 32.72], [2.08, 10.05, 30.79], [3.96, 10.09, 30.83], [4.58, 11.69, 30.27], [1.53, 11.72, 30.04], [2.21, 6.86, 46.64], [3.97, 6.86, 46.82], [4.48, 8.47, 46.09], [1.55, 8.47, 46.03], [2.1, 8.47, 44.18], [3.98, 8.47, 44.2], [4.48, 10.09, 43.35], [1.55, 10.09, 43.36], [2.1, 6.86, 41.55], [3.99, 6.85, 41.53], [4.5, 8.47, 40.67], [1.57, 8.47, 40.69], [2.09, 8.47, 38.87], [3.98, 8.47, 38.86], [4.49, 10.09, 38.0], [1.56, 10.09, 38.01], [2.1, 6.86, 36.2], [3.99, 6.85, 36.19], [4.5, 8.47, 35.32], [1.57, 8.47, 35.34], [2.09, 8.46, 33.51], [3.98, 8.46, 33.51], [4.51, 10.06, 32.66], [1.57, 10.09, 32.67], [2.08, 6.87, 30.81], [3.97, 6.86, 30.82], [4.58, 8.46, 30.01], [1.57, 8.47, 30.08], [2.23, 3.63, 46.64], [3.99, 3.62, 46.82], [4.49, 5.24, 46.09], [1.56, 5.24, 46.03], [2.12, 5.24, 44.18], [4.0, 5.24, 44.2], [4.5, 6.86, 43.35], [1.57, 6.86, 43.36], [2.12, 3.63, 41.55], [4.01, 3.62, 41.53], [4.52, 5.24, 40.67], [1.59, 5.24, 40.69], [2.11, 5.24, 38.87], [4.0, 5.24, 38.86], [4.51, 6.86, 38.0], [1.58, 6.86, 38.01], [2.12, 3.63, 36.2], [4.01, 3.62, 36.19], [4.52, 5.24, 35.32], [1.59, 5.24, 35.34], [2.1, 5.25, 33.51], [4.0, 5.23, 33.5], [4.52, 6.85, 32.62], [1.58, 6.85, 32.68], [2.11, 3.76, 30.8], [4.0, 3.63, 30.75], [4.57, 5.33, 29.9], [1.56, 5.27, 30.02], [2.24, 0.4, 46.64], [4.01, 0.39, 46.82], [4.51, 2.01, 46.09], [1.58, 2.01, 46.03], [2.14, 2.01, 44.18], [4.02, 2.01, 44.2], [4.52, 3.63, 43.35], [1.59, 3.63, 43.36], [2.14, 0.4, 41.55], [4.02, 0.39, 41.53], [4.54, 2.01, 40.67], [1.61, 2.01, 40.69], [2.13, 2.01, 38.87], [4.02, 2.01, 38.86], [4.53, 3.63, 38.0], [1.6, 3.62, 38.01], [2.14, 0.4, 36.2], [4.02, 0.39, 36.19], [4.54, 2.01, 35.32], [1.61, 2.01, 35.34], [2.13, 2.04, 33.53], [4.02, 2.04, 33.5], [4.53, 3.66, 32.61], [1.6, 3.61, 32.62], [2.13, 0.28, 30.96], [4.0, 0.39, 30.92], [4.47, 1.98, 30.07], [1.57, 1.96, 30.01]], "largest_force_eV_per_A": 0.069}, "notes_on_the_results": {"warnings": ["The joined cell has rearranged, moving an atom of O in Te₃SeO₈ by 2.0 Å, and another search could end elsewhere."]}, "run_times": ["structure search with the learned potential PET-MAD and D3 (208 atoms): 798 s on 16 vCPUs (AMD EPYC).", "r²SCAN+rVV10 potentials and edges of a bulk crystal in our DFT code, 2 runs (4 to 24 atoms): 4 to 10 s each on 16 vCPUs (AMD EPYC).", "HSE06 band edges of a bulk crystal in our DFT code, 2 runs (4 to 24 atoms): 8 to 25 s each on 16 vCPUs (AMD EPYC, Intel Xeon).", "r²SCAN+rVV10 relaxation of a slab in our DFT code, 3 runs (96 to 208 atoms): 82 to 1,209 s each on 16 vCPUs (AMD EPYC, Intel Xeon).", "r²SCAN+rVV10 single point of a slab in our DFT code, 3 runs (96 to 208 atoms): 60 to 321 s each on 16 vCPUs (AMD EPYC, Intel Xeon)."]}